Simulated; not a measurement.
{"formula": "Y2Pt6Sn", "space_group": "C2/m", "property": "plasma frequency and Fermi velocity", "method": {"name": "r²SCAN", "program": "The DFT code and BoltzTraP2 26.3.1", "known_error": "In our tests on 28 metals, its plasma frequencies missed the measured ones by 13% in the median and were mostly too high, most of all in the magnets Fe and FeSn, at 1.7 and 2.6 times the measured."}, "notes": ["BoltzTraP2 interpolated the bands from 2496 irreducible k-points. The sums over the Fermi surface are at 300 K, without spin–orbit coupling. The plasma frequency is Drude's, unscreened. All electrons are taken to have one mean free path λ, which isn't calculated. Correlations that make electrons heavier are left out."], "structure": {"cell": {"a": 9.7, "b": 5.649, "c": 6.394, "beta": 103.43}, "sites": [["Y", "4i", 0.356, 0, 0.1489], ["Pt", "4i", 0.1245, 0, 0.685], ["Pt", "8j", 0.1349, 0.2615, 0.3196], ["Sn", "2a", 0, 0, 0]], "relaxed_in": "r²SCAN", "starting_structure": "a guess, made by putting other elements into a known structure and scaling its cell"}, "values": {"plasma_frequency_eV": 3.45, "rms_fermi_velocity_1e5_m_per_s": 4.74, "resistivity_times_mean_free_path_1e-16_ohm_m2": 20.6, "lowest_plasma_frequency_eV": 3.12, "highest_plasma_frequency_eV": 3.79, "resistivity_times_mean_free_path_along_best_axis_1e-16_ohm_m2": 17.0, "resistivity_times_mean_free_path_along_worst_axis_1e-16_ohm_m2": 25.1}, "ground_state": {"method": "r²SCAN", "program": "dft", "energy_above_hull_meV_per_atom": 53, "magnetic_order": "none"}, "notes_on_the_results": {"notes": ["The plasma frequency is 3.79 eV at 3° from [101], 3.42 at 21° from [10−1] and 3.12 along b, with a root mean square of 3.45. On their own k-mesh, these sums have 0.38 states per eV and atom at the Fermi level.", "The resistivity times λ is 17.0 × 10⁻¹⁶ Ω m² at 7° from [101], 21.3 at 17° from [10−1] and 25.1 along b, with a harmonic mean of 20.6."]}, "run_times": {"this_property": ["r²SCAN single point with band energies, 9 runs (9 atoms, 288 k-points): from 12 s (bands at 140 k-points) to 28 s (bands at 884 k-points) on 16 vCPUs (AMD EPYC), summing to 3.0 min.", "BoltzTraP2, band interpolation and Boltzmann transport, 4 runs (9 atoms, 6 bands): from 3 s (140 irreducible k-points) to 27 s (2,496 irreducible k-points) on 4 vCPUs (Intel Xeon), summing to 39 s.", "Together these used 50 vCPU-minutes."]}}